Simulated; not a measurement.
{"material": "P4₂/mnm GeO₂(100) on P-3m1 Bi₄GeTe₇(0001)", "family": "junctions of semiconductors and insulators", "design": {"substrate": "Bi4GeTe7", "film": "GeO2", "fit": 1}, "method": "Our DFT code. r²SCAN+rVV10 with PAW at 480 eV and a dipole correction, on two stoichiometric slabs that meet at one interface, in vacuum. A metal's slab is about 12 Å thick, and another's about 18 to 22 Å, or less in the densest crystals. The learned potential PET-MAD, with D3, thins the strained film, relaxes each slab's far face, and searches the placings of a few stored endings. It moves a magnetic metal, and some other magnets, only as a whole, and those thin as a usual metal does. For up to three pairs of endings, DFT then relaxes up to 6 Å on each side of the interface, with the rest of the film rigid, and the same atoms of each slab alone. The values are those of the pair with the highest work of separation less the cost of its two cuts, which is the potential's less what the bare slabs gain in DFT. Band edges are the unstrained bulk crystals' in HSE06, plus spin–orbit shifts from r²SCAN in VASP where an element is as heavy as Cu (in a magnet, only with Se, Br, Te or I). They are lined up by the atoms' potentials in each slab's middle, and followed to the interface along any field there. Where a metal's carriers enter r²SCAN's own bands, they are read just behind the relaxed atoms. The crystals were relaxed once beforehand in VASP's r²SCAN+rVV10, and PET-MAD ranked their faces.", "check_against_measurements": {"summary": "The valence offsets were compared with published measurements on 103 pairs, whatever face was measured, and the conduction offsets on 40, many of them derived from measured gaps. They were 0.91 and 0.93 eV off (root mean square). Half of the valence offsets were within 0.38 eV, but 19 missed by over 1 eV, and the worst by 3.9 eV. Sorted afterwards, those with a face that is said to be made neutral by a partly filled plane, or with a warning of a field, did no better than predicting no change, and those with a gap of over 6 eV were about 1.2 eV off. The work and the dipole are unchecked. About a fifth of the library was added after this comparison: most of its magnets, ordered alloys and semimetals, every crystal of over 24 atoms, and those with Pr, Nd or a noble gas.", "properties": {"valence offset": {"bar": "missed, with a mean error in a change of 0.92 eV, against a bar of 0.35 and 1.76 for predicting no change", "least_change_taken_as_resolved": "0.95 eV"}, "conduction offset": {"bar": "missed, with a mean error in a change of 0.70 eV, against a bar of 0.35 and 1.42 for predicting no change", "least_change_taken_as_resolved": "0.95 eV"}}}, "no_result": "The band edges of bulk Bi₄GeTe₇ couldn't be calculated, so no DFT was run on the interface. The electrons did not reach self-consistency.", "run_times": ["r²SCAN+rVV10 potentials and edges of a bulk crystal in our DFT code, 2 runs (6 to 12 atoms): 4 to 7 s each on 16 vCPUs (AMD EPYC).", "HSE06 band edges of a bulk crystal in our DFT code, 2 runs (6 to 12 atoms): 5 to 29 s each on 16 vCPUs (AMD EPYC).", "structure search with the learned potential PET-MAD and D3 (168 atoms): 613 s on 16 vCPUs (AMD EPYC)."]}